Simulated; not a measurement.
{"material": "Fm-3m CsH(100) on Immm CsO(010)", "family": "junctions of semiconductors and insulators", "design": {"substrate": "CsO", "film": "CsH", "fit": 1}, "method": "One abrupt interface between two stoichiometric slabs in vacuum, at 0 K, with the film strained to the substrate. Indices are on the axes of each space group's standard setting. Each crystal was relaxed beforehand in r²SCAN+rVV10 in VASP. The learned potential PET-MAD ranked its faces and endings, and with D3 chose the arrangement, and but for magnetic metals and some other magnets set the film's thinning and inner displacements and each slab's far face, which DFT holds as they are. r²SCAN+rVV10 in our DFT code (PAW, 480 eV, dipole correction) relaxed up to 6 Å on each side of the interface, and the same atoms of each slab alone, for up to three pairs of endings. The values are those of the pair with the highest work of separation less the cost of its two cuts, which is the potential's less what the bare slabs gain in DFT. Band edges are those of the unstrained bulk crystals in HSE06, plus any spin–orbit shift from r²SCAN in VASP, lined up by the atoms' potentials in each slab's middle, and followed to the interface along any field there.", "check_against_measurements": {"summary": "The valence offsets were compared with published measurements on 103 pairs, whatever face was measured, and the conduction offsets on 40, many of them derived from measured gaps. They were 0.91 and 0.93 eV off (root mean square). Half of the valence offsets were within 0.38 eV, but 19 missed by over 1 eV, and the worst by 3.9 eV. Sorted afterwards, those with a face that is said to be made neutral by a partly filled plane, or with a warning of a field, did no better than predicting no change, and those with a gap of over 6 eV were about 1.2 eV off. The work and the dipole are unchecked. About a fifth of the library was added after this comparison: most of its magnets, ordered alloys and semimetals, every crystal of over 24 atoms, and those with Pr, Nd or a noble gas.", "properties": {"valence offset": {"bar": "missed, with a mean error in a change of 0.92 eV, against a bar of 0.35 and 1.76 for predicting no change", "least_change_taken_as_resolved": "0.95 eV"}, "conduction offset": {"bar": "missed, with a mean error in a change of 0.70 eV, against a bar of 0.35 and 1.42 for predicting no change", "least_change_taken_as_resolved": "0.95 eV"}}}, "known_limit": "Our DFT code often warns that a k-mesh, which is shifted off Γ, lacks the crystal's symmetry. For 107 bulk crystals with that warning, the HSE06 gaps were within 0.1 eV of VASP's. Its effect on the slabs is untested.", "warnings": ["Nothing tests how far the two crystals would react in time, or whether this interface could be grown. Other faces, endings or oxygen contents can give very different values."], "substrate": {"formula": "CsO", "space_group": "Immm", "lattice_lengths_A": [4.281, 6.384, 7.485], "face": "(010)", "cells_in_the_ending": 1, "outer_planes_before_relaxing": "O, Cs₂ at 0.8 Å, O at 1.5 Å", "on_the_relaxed_bare_face": "each element's outermost atom lies at a depth of 0.0 Å for O and 0.6 Å for Cs", "hse06_gap_eV": 3.23, "r2scan_rvv10_gap_without_spin_orbit_coupling_eV": 2.08, "spin_orbit_coupling_included": true, "bare_ionisation_energy_eV": 3.23, "bare_electron_affinity_eV": -0.0}, "film": {"formula": "CsH", "space_group": "Fm-3m", "lattice_lengths_A": [6.315, 6.315, 6.315], "face": "(100)", "cells_in_the_ending": 1, "outer_planes_before_relaxing": "CsH, CsH at 3.2 Å", "on_the_relaxed_bare_face": "each element's outermost atom lies at a depth of 0.0 Å for Cs and 0.1 Å for H", "note": "The lattice lengths are the unstrained crystal's, and the bare levels the strained film's.", "hse06_gap_eV": 3.22, "r2scan_rvv10_gap_without_spin_orbit_coupling_eV": 2.56, "spin_orbit_coupling_included": true, "bare_ionisation_energy_eV": 3.54, "bare_electron_affinity_eV": 0.31}, "fit": "5 cells of CsH(100) on 3 of CsO(010), with [011] along [100], in 96.1 Å² and 132 atoms; the film is strained by +0.6% and −4.1% in the plane and +0.2% along its normal", "values": {"valence_offset_eV": -0.84, "conduction_offset_eV": -0.85, "work_of_separation_J_per_m2": 0.38, "shortest_distance_across_A": 2.7, "interface_dipole_eV": -0.53, "alignment": "staggered (type II), with the lower conduction edge in CsH and the higher valence edge in CsO"}, "standard_errors": {}, "definitions": {"valence_offset_eV": "The film's valence edge less the substrate's.", "conduction_offset_eV": "The film's conduction edge less the substrate's.", "work_of_separation_J_per_m2": "The energy to part the interface into two relaxed slabs, with the film still strained.", "shortest_distance_across_A": "The shortest distance between an atom of the substrate and one of the film.", "interface_dipole_eV": "How far joining raises the film's levels against the substrate's, from where a common vacuum level puts them."}, "search": ["the learned potential PET-MAD, with D3's dispersion, relaxed 32 placings, and has a work of separation of 0.37 J/m² for this one", "CsO ends, before relaxing and in one cell of its face, in O, Cs₂ at 0.8 Å, O at 1.5 Å", "CsH ends, before relaxing and in one cell of its face, in CsH, CsH at 3.2 Å"], "other_endings": [], "bonding": "shortest distance across 2.70 Å (Cs–O, the film's atom first); contacts within 1.17 times their covalent radii and 0.7 Å of both atoms' shortest: Cs–O 3.1 per nm² at 2.70–2.81 Å", "structure": {"cell_A": [[4.281, 0.0, 0.0], [0.0, 22.454, 0.0], [0.0, 0.0, 50.4]], "symbols": "O Cs Cs O O Cs Cs O O Cs Cs O O Cs Cs O O Cs Cs O O Cs Cs O O Cs Cs O O Cs Cs O O Cs Cs O O Cs Cs O O Cs Cs O O Cs Cs O O Cs Cs O O Cs Cs O O Cs Cs O O Cs Cs O O Cs Cs O O Cs Cs O Cs H Cs H Cs H Cs H Cs H Cs H Cs H Cs H Cs H Cs H Cs H Cs H Cs H Cs H Cs H Cs H Cs H Cs H Cs H Cs H Cs H Cs H Cs H Cs H Cs H Cs H Cs H Cs H Cs H Cs H", "substrate_atoms": 72, "positions_from_the_learned_potential_A": [[4.28, 7.49, 7.3], [2.14, 1.79, 7.85], [2.14, 5.7, 7.84], [4.28, 7.48, 8.8], [2.14, 3.74, 10.33], [4.28, 5.59, 11.11], [0.0, 1.9, 11.11], [2.14, 3.74, 11.84], [0.0, 0.0, 13.53], [2.14, 1.86, 14.28], [2.14, 5.62, 14.28], [0.0, 0.0, 15.04], [2.14, 3.74, 16.72], [0.0, 5.6, 17.47], [0.0, 1.88, 17.47], [2.14, 3.74, 18.23], [0.01, 0.02, 19.97], [2.15, 1.83, 20.79], [2.16, 5.61, 20.63], [0.01, 22.41, 21.47], [2.19, 3.73, 23.1], [0.05, 5.63, 23.82], [0.05, 2.04, 24.22], [2.19, 3.89, 24.58], [4.28, 14.98, 7.3], [2.14, 9.28, 7.85], [2.14, 13.18, 7.84], [4.28, 14.96, 8.8], [2.14, 11.23, 10.33], [4.28, 13.07, 11.11], [0.0, 9.38, 11.11], [2.14, 11.23, 11.84], [0.0, 7.48, 13.53], [2.14, 9.35, 14.28], [2.14, 13.11, 14.28], [0.0, 7.48, 15.04], [2.14, 11.23, 16.72], [0.0, 13.09, 17.47], [0.0, 9.36, 17.47], [2.14, 11.23, 18.23], [0.02, 7.47, 19.91], [2.16, 9.33, 20.64], [2.16, 13.12, 20.78], [0.02, 7.47, 21.41], [2.17, 11.2, 23.09], [0.03, 12.9, 24.2], [0.03, 9.31, 23.84], [2.18, 11.06, 24.58], [4.28, 0.01, 7.3], [2.14, 16.76, 7.85], [2.14, 20.67, 7.84], [4.28, 22.45, 8.8], [2.14, 18.71, 10.33], [4.28, 20.56, 11.11], [0.0, 16.87, 11.11], [2.14, 18.71, 11.84], [0.0, 14.97, 13.53], [2.14, 16.83, 14.28], [2.14, 20.59, 14.28], [0.0, 14.97, 15.04], [2.14, 18.71, 16.72], [0.0, 20.57, 17.47], [0.0, 16.85, 17.47], [2.14, 18.71, 18.23], [0.02, 14.92, 19.97], [2.16, 16.79, 20.66], [2.15, 20.6, 20.65], [0.02, 14.98, 21.48], [2.15, 18.7, 22.96], [0.02, 20.55, 23.89], [0.02, 16.86, 23.9], [2.16, 18.71, 24.45], [0.1, 16.46, 43.1], [2.24, 14.21, 43.03], [2.26, 18.71, 39.94], [0.1, 16.46, 39.95], [0.1, 16.46, 36.77], [2.24, 18.71, 36.77], [2.24, 18.71, 33.61], [0.1, 16.46, 33.61], [0.09, 16.49, 30.43], [2.22, 18.7, 30.41], [2.19, 18.7, 27.17], [0.04, 16.31, 27.1], [0.1, 11.97, 43.1], [2.24, 9.72, 43.03], [2.26, 14.22, 39.94], [0.1, 11.97, 39.95], [0.1, 11.97, 36.77], [2.24, 14.22, 36.77], [2.24, 14.22, 33.61], [0.1, 11.97, 33.61], [0.08, 11.95, 30.52], [2.22, 14.24, 30.49], [2.19, 14.17, 27.54], [0.04, 12.11, 27.42], [0.1, 7.48, 43.1], [2.24, 5.23, 43.03], [2.26, 9.73, 39.94], [0.1, 7.48, 39.95], [0.1, 7.48, 36.77], [2.24, 9.72, 36.77], [2.24, 9.72, 33.61], [0.1, 7.48, 33.61], [0.09, 7.48, 30.32], [2.22, 9.71, 30.39], [2.19, 9.91, 27.17], [0.05, 7.47, 26.67], [0.1, 2.99, 43.1], [2.24, 0.74, 43.03], [2.26, 5.24, 39.94], [0.1, 2.99, 39.95], [0.1, 2.99, 36.77], [2.24, 5.23, 36.77], [2.24, 5.23, 33.61], [0.1, 2.99, 33.61], [0.08, 3.01, 30.52], [2.21, 5.24, 30.39], [2.2, 5.05, 27.17], [0.05, 2.84, 27.42], [0.1, 20.95, 43.1], [2.24, 18.7, 43.03], [2.26, 0.75, 39.94], [0.1, 20.95, 39.95], [0.1, 20.95, 36.77], [2.24, 0.74, 36.77], [2.24, 0.74, 33.61], [0.1, 20.95, 33.61], [0.09, 20.92, 30.44], [2.22, 0.72, 30.5], [2.2, 0.78, 27.56], [0.04, 21.1, 27.1]], "relaxed_positions_A": [[4.28, 7.49, 7.3], [2.14, 1.79, 7.85], [2.14, 5.7, 7.84], [4.28, 7.48, 8.8], [2.14, 3.74, 10.33], [4.28, 5.59, 11.11], [0.0, 1.9, 11.11], [2.14, 3.74, 11.84], [0.0, 0.0, 13.53], [2.14, 1.86, 14.28], [2.14, 5.62, 14.28], [0.0, 0.0, 15.04], [2.14, 3.74, 16.72], [0.0, 5.6, 17.47], [0.0, 1.88, 17.47], [2.14, 3.74, 18.23], [0.01, 0.04, 19.97], [2.15, 1.84, 20.76], [2.16, 5.61, 20.63], [0.01, 22.42, 21.47], [2.18, 3.7, 23.08], [0.04, 5.63, 23.81], [0.04, 2.03, 24.15], [2.18, 3.91, 24.56], [4.28, 14.98, 7.3], [2.14, 9.28, 7.85], [2.14, 13.18, 7.84], [4.28, 14.96, 8.8], [2.14, 11.23, 10.33], [4.28, 13.07, 11.11], [0.0, 9.38, 11.11], [2.14, 11.23, 11.84], [0.0, 7.48, 13.53], [2.14, 9.35, 14.28], [2.14, 13.11, 14.28], [0.0, 7.48, 15.04], [2.14, 11.23, 16.72], [0.0, 13.09, 17.47], [0.0, 9.36, 17.47], [2.14, 11.23, 18.23], [0.02, 7.47, 19.9], [2.16, 9.34, 20.63], [2.15, 13.11, 20.76], [0.02, 7.48, 21.39], [2.17, 11.24, 23.08], [0.03, 12.91, 24.14], [0.03, 9.31, 23.82], [2.17, 11.04, 24.55], [4.28, 0.01, 7.3], [2.14, 16.76, 7.85], [2.14, 20.67, 7.84], [4.28, 22.45, 8.8], [2.14, 18.71, 10.33], [4.28, 20.56, 11.11], [0.0, 16.87, 11.11], [2.14, 18.71, 11.84], [0.0, 14.97, 13.53], [2.14, 16.83, 14.28], [2.14, 20.59, 14.28], [0.0, 14.97, 15.04], [2.14, 18.71, 16.72], [0.0, 20.57, 17.47], [0.0, 16.85, 17.47], [2.14, 18.71, 18.23], [0.01, 14.91, 19.97], [2.15, 16.8, 20.66], [2.15, 20.6, 20.66], [0.01, 14.98, 21.47], [2.16, 18.7, 22.98], [0.02, 20.55, 23.88], [0.02, 16.85, 23.89], [2.16, 18.7, 24.46], [0.08, 16.46, 43.05], [2.22, 14.21, 42.99], [2.23, 18.71, 39.89], [0.07, 16.46, 39.91], [0.08, 16.46, 36.72], [2.22, 18.71, 36.72], [2.22, 18.71, 33.56], [0.08, 16.46, 33.56], [0.07, 16.49, 30.39], [2.21, 18.71, 30.41], [2.18, 18.71, 27.16], [0.04, 16.32, 27.12], [0.08, 11.97, 43.05], [2.22, 9.72, 42.99], [2.23, 14.22, 39.89], [0.07, 11.97, 39.91], [0.08, 11.97, 36.72], [2.22, 14.21, 36.72], [2.22, 14.21, 33.56], [0.08, 11.97, 33.56], [0.07, 11.94, 30.49], [2.21, 14.23, 30.45], [2.19, 14.18, 27.49], [0.04, 12.11, 27.41], [0.08, 7.48, 43.05], [2.22, 5.23, 42.99], [2.23, 9.73, 39.89], [0.07, 7.48, 39.91], [0.08, 7.48, 36.72], [2.22, 9.72, 36.72], [2.22, 9.72, 33.56], [0.08, 7.48, 33.56], [0.07, 7.48, 30.22], [2.21, 9.71, 30.37], [2.19, 9.96, 27.14], [0.05, 7.48, 26.65], [0.08, 2.98, 43.05], [2.22, 0.74, 42.99], [2.23, 5.24, 39.89], [0.07, 2.99, 39.91], [0.08, 2.99, 36.72], [2.22, 5.23, 36.72], [2.22, 5.23, 33.56], [0.08, 2.99, 33.56], [0.07, 3.02, 30.49], [2.21, 5.25, 30.37], [2.19, 5.0, 27.14], [0.05, 2.84, 27.41], [0.08, 20.95, 43.05], [2.22, 18.7, 42.99], [2.23, 0.75, 39.89], [0.07, 20.95, 39.91], [0.08, 20.95, 36.72], [2.22, 0.74, 36.72], [2.22, 0.74, 33.56], [0.08, 20.95, 33.56], [0.07, 20.92, 30.39], [2.21, 0.72, 30.45], [2.19, 0.77, 27.49], [0.05, 21.09, 27.11]], "largest_force_eV_per_A": 0.068}, "run_times": ["structure search with the learned potential PET-MAD and D3 (132 atoms): 207 s on 16 vCPUs (AMD EPYC).", "r²SCAN+rVV10 potentials and edges of a bulk crystal in our DFT code, 2 runs (2 to 4 atoms): 3 to 12 s each on 16 vCPUs (AMD EPYC).", "HSE06 band edges of a bulk crystal in our DFT code, 2 runs (2 to 4 atoms): 4 to 8 s each on 16 vCPUs (AMD EPYC).", "r²SCAN+rVV10 relaxation of a slab in our DFT code, 3 runs (60 to 132 atoms): 25 to 1,181 s each on 16 vCPUs (AMD EPYC, Intel Xeon).", "r²SCAN+rVV10 single point of a slab in our DFT code, 3 runs (60 to 132 atoms): 26 to 214 s each on 16 vCPUs (AMD EPYC, Intel Xeon)."]}